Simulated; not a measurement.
{"formula": "Ba3MgGe2O8", "space_group": "P-3", "property": "band gap", "method": {"name": "HSE06, without phonons or spin–orbit coupling, but for the values that name the coupling", "program": "dft", "known_error": "In our tests on crystals other than halides to which it gave 4 to 6 eV, HSE06 missed 14 measured band gaps by 0.4 eV on average, nearly always too narrow, and 28 edges of absorption by as much, either way."}, "notes": ["HSE06's band edges were sought on its k-mesh, at points where the ground state's bands lie at or near their edges, and where its own levels pointed to a narrower gap. So a place that symmetry doesn't fix is usually taken from those bands, and is only rough.", "Coordinates of k are in the reciprocal axes of the conventional cell."], "values": {"band_gap_eV": 5.74, "gap_type": "indirect", "valence_top_at": "near k = (0.64, −0.34, 0.05)", "conduction_bottom_at": "Γ", "least_direct_gap_eV": 5.79, "least_direct_gap_at": "Γ", "band_gap_with_spin_orbit_eV": 5.74}, "structure": {"cell": {"a": 9.929, "c": 7.373}, "sites": [["Ba", "1a", 0, 0, 0], ["Ba", "2d", "1/3", "2/3", 0.0035], ["Ba", "6g", 0.0022, 0.3342, 0.6679], ["Mg", "1b", 0, 0, 0.5], ["Mg", "2d", "1/3", "2/3", 0.5148], ["Ge", "6g", 0.008, 0.3374, 0.2316], ["O", "6g", 0.0015, 0.8323, 0.677], ["O", "6g", 0.056, 0.3592, 0.0046], ["O", "6g", 0.162, 0.4964, 0.3491], ["O", "6g", 0.1633, 0.665, 0.699]], "relaxed_in": "r²SCAN", "starting_structure": "a guess, made by putting other elements into another crystal's structure, and relaxing or resizing it with learned potentials"}, "ground_state": {"method": "r²SCAN", "program": "dft", "energy_above_hull_meV_per_atom": 6, "band_gap_eV": 4.73, "magnetic_order": "none"}, "notes_on_the_results": {"notes": ["Spin–orbit coupling doesn't change the gap in r²SCAN on this structure, and so is taken not to change HSE06's."]}, "run_times": {"this_property": ["HSE06 single point with band energies (42 atoms, 9 k-points, bands at 4 k-points): 38 s on 16 vCPUs (AMD EPYC).", "r²SCAN+SOC single point with band energies (42 atoms, 18 k-points, with a search for the band edges over many further k-points): 27 s on 16 vCPUs (AMD EPYC).", "Together these used 17 vCPU-minutes.", "Of these, the runs added for a study of the band edges with spin–orbit coupling (methods run: r²SCAN+SOC) used 7.2 vCPU-minutes.", "A calculation may also rest on runs that weren't added for it."]}}